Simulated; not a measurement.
{"formula": "ScPt5Sb", "space_group": "P4/mmm", "property": "orbital make-up of the electronic states", "method": {"name": "r²SCAN, with Löwdin's projections of the states", "program": "our DFT code", "known_error": "In our tests on 61 crystals, our DFT code and VASP agreed within 0.05 eV on a centre and 1 point on a share nine times in ten, but another choice of orbitals often changes a share by 10 to 60% of itself, and typically moves a centre by 0.1 eV, or by 0.3 for an early metal's d and 0.7 for a metal's p."}, "notes": ["Our DFT code projects the states on free atoms' orbitals, made orthogonal by Löwdin's method, and our own script averages over energy, so counts and shares are approximate.", "A shell's centre is the mean energy of the middle 80% of its filled states, over all its element's atoms, and its marks are the means around their 10% and 90% points. Its count includes its share of the bonds, so a formally empty shell has one too.", "Energies are from the Fermi level, and states are counted down to −12 eV, or −17 for Sc 3d, Sb 5s and Sb 5p. A shell may have gaps between its marks, so its centre is a mean and needn't be a level. Weight in a distant band can pull a mark far out, and the centre too.", "Densities of states are of both spins, and are converged to about 5%, except beside narrow peaks and in dips. Those at the Fermi level are averaged over about 0.1 eV, so beside a steep edge they take in its tail.", "The rest of the states lies in shells that aren't named, such as most elements' outer s, or in no orbital, as between the atoms. Most metals' empty p shells aren't projected on, so their neighbours' counts and shares take in part of that weight.", "The d shell of Sc is wide enough to take in part of the neighbours' states, so its weight in the filled states and at the Fermi level can be too high.", "These states are calculated without spin–orbit coupling, which would split Pt 5d and Sb 5p."], "values": {"filled_shells": {"Sc 3d": {"electrons_per_atom": 1.8, "centre_eV": -3.47, "lower_mark_eV": -6.0, "upper_mark_eV": -1.2}, "Pt 5d": {"electrons_per_atom": 9.0, "centre_eV": -3.61, "lower_mark_eV": -5.8, "upper_mark_eV": -1.6}, "Sb 5s": {"electrons_per_atom": 1.6, "centre_eV": -10.9, "lower_mark_eV": -12.2, "upper_mark_eV": -4.1}, "Sb 5p": {"electrons_per_atom": 3.3, "centre_eV": -4.99, "lower_mark_eV": -7.5, "upper_mark_eV": -1.4}}, "states_at_the_fermi_level_per_eV_per_atom": 0.12, "mean_states_per_eV_per_atom_in_ranges_from_the_fermi_level": {"−1.5 to 0 eV": 0.5, "−0.3 to 0 eV": 0.18, "0 to 0.3 eV": 0.13, "0 to 1.5 eV": 0.44}, "shares_at_the_fermi_level_percent": {"Pt 5d": 60, "Sb 5p": 18, "Sc 3d": 5, "Sb 5s": 1, "the rest": 16}, "states_at_the_fermi_level_per_eV_per_atom_of_its_element": {"Sc 3d": 0.043, "Pt 5d": 0.096, "Sb 5s": 0.008, "Sb 5p": 0.15}}, "structure": {"cell": {"a": 4.025, "c": 7.475}, "sites": [["Sc", "1a", 0, 0, 0], ["Pt", "1c", 0.5, 0.5, 0], ["Pt", "4i", 0, 0.5, 0.2618], ["Sb", "1d", 0.5, 0.5, 0.5]], "relaxed_in": "r²SCAN", "starting_structure": "a guess, made by putting other elements into another crystal's structure, and relaxing or resizing it with learned potentials"}, "ground_state": {"method": "r²SCAN", "program": "our DFT code", "energy_above_hull_meV_per_atom": 0, "magnetic_order": "none"}, "notes_on_the_results": {"notes": ["Within 1.5 eV of the Fermi level the density of states, per eV and atom and averaged over about 0.1 eV, is highest (0.95) at the lower end of that range. Within 1.5 eV of the Fermi level it is lowest (0.090) at +0.10 eV."]}, "run_times": {"this_property": ["Our DFT code, r²SCAN single point with density of states (7 atoms, 405 k-points, 2,304-point k-mesh for the density of states): 41 s on 4 vCPUs (AMD EPYC)."]}}